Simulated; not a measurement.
{"formula": "NaVP2S6", "space_group": "Fdd2", "property": "effective masses", "method": {"name": "r²SCAN without spin–orbit coupling or phonons, as the bare bands' conductivity masses, averaged over each edge's carriers at 300 K", "program": "The DFT code and BoltzTraP2 26.3.1"}, "notes": ["A carrier's mass is the harmonic mean over directions.", "The distance to the next band is the least at one k-point, among the states within 0.1 eV of the edge.", "A density-of-states mass is that of one band with both spins which would hold as many carriers.", "The moments are held in their order, which a real crystal may have lost at 300 K. Another order, even of nearly the same energy, can halve or double a heavy mass.", "Values are capped at 50 mₑ. A heavier mass is only rough, and the interpolation's noise can make it far too light.", "Coordinates of k are in the reciprocal axes of the conventional cell.", "The remaining notes are on the crystal's structure and ground state.", "r²SCAN can choose the wrong magnetic order, or give one to a crystal that really has none."], "caution": "Some of these results are doubtful; see the notes after them.", "structure": {"cell": {"a": 8.082, "b": 11.127, "c": 21.215}, "sites": [["Na", "8a", 0, 0, 0], ["V", "8a", 0, 0, 0.3362], ["P", "16b", 0.112, 0.4419, 0.6726], ["S", "16b", 0.0073, 0.2776, 0.8468], ["S", "16b", 0.0279, 0.2345, 0.5055], ["S", "16b", 0.0275, 0.2705, 0.6628]], "relaxed_in": "r²SCAN", "starting_structure": "a guess, made by putting other elements into another crystal's structure, and relaxing or resizing it with learned potentials"}, "values": {"electron_mass_mₑ": 32, "electron_masses_by_direction_mₑ": {"along a": 20, "along c": 36, "along b": "over 50"}, "electron_density_of_states_mass_mₑ": 8.7, "effective_density_of_conduction_states_at_300_K_per_cm3": 6.4e+20, "conduction_bottom_at": "Γ", "distance_to_the_next_conduction_band_of_its_spin_eV": 0.0, "distance_to_the_conduction_bottom_of_the_other_spin_eV": 0.99, "hole_mass_mₑ": 9.3, "hole_masses_by_direction_mₑ": {"along b": 6.5, "along a": 9.8, "along c": 15}, "hole_density_of_states_mass_mₑ": 6.8, "effective_density_of_valence_states_at_300_K_per_cm3": 4.5e+20, "valence_top_at": "zone-boundary point k = (0.5, 0.5, 0.5)", "distance_to_the_next_valence_band_of_its_spin_eV": 0.0, "distance_to_the_valence_top_of_the_other_spin_eV": 0.81}, "ground_state": {"method": "r²SCAN", "program": "dft", "energy_above_hull_meV_per_atom": 0, "magnetic_order": "ferromagnetic"}, "notes_on_the_results": {"notes": ["Electrons, whose edge lies at Γ: 19.8 mₑ along a, 36.3 along c and 62 along b, with a harmonic mean of 31.9. Their density-of-states mass, that of one band with both spins which would hold as many carriers as all their valleys do, is 8.67 mₑ. At the edge's own wavevector, the next band of its spin lies 0.05 eV higher. Among the states within 0.1 eV of the edge, that vertical distance falls to zero. The other spin's edge lies about 0.99 eV higher.", "The gap of these bands, 0.72 eV, is well under HSE06's, 2.33, but HSE06 can overstate the gaps of such compounds, so either may be the nearer.", "The remaining notes are on the crystal's structure and ground state.", "Without a U, the gap in r²SCAN of a compound with moments on an open d shell can be several times too narrow."], "on_the_method": {"known_error": "We have no test on magnets or on bands as narrow as its electrons' and holes', whose masses depend strongly on the functional, and whose real carriers often hop as small polarons."}}, "run_times": {"this_property": ["r²SCAN single point with band energies, 5 runs (20 atoms, 96 k-points, spin-polarised): from 63 s (bands at 27 k-points) to 3.3 min (bands at 164 k-points) on 16 vCPUs (Intel Xeon), summing to 11 min.", "BoltzTraP2, band interpolation and Boltzmann transport (20 atoms, 6 bands, 260 irreducible k-points): 2 s on 4 vCPUs (AMD EPYC).", "Together these used 3.0 vCPU-hours."]}}